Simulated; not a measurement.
{"subject": "Diffusion of Co along the coherent interface of Cu(111) with two sheets of h-BN", "series": ["Solutes and the host's own atoms diffusing along the coherent interface of Cu(111) with two sheets of h-BN, in which the moving element changes", "Diffusion of Co along interfaces of Cu (fcc), in which the liner or cap changes"], "method": "Plane-wave PAW r²SCAN+rVV10, at a cutoff of 510 eV, with no spin–orbit coupling, zero-point energy, tunnelling or entropy. The periodic cell has 132 sites and one defect, 8.7 Å from its images. Its size is fixed, as are the atoms at its second interface, 15.4 Å away through the Cu and 6.4 Å on the other side. The sheets were kept from sliding as a whole. The perfect crystal's cell has 108 sites, and meshes that are about as dense. A learned potential proposed the defect's forms and the hops between them, some of several atoms at once, from 4.5 Å into the Cu, where heights are negative, to 1.0 Å beyond the interface. The guest wasn't tried on the sites of the BN or inside that, where it may lie lower. An optimiser of ours then relaxed on r²SCAN+rVV10's forces the forms that might be lowest, and the forms and saddles of the lowest routes, aiming at 0.03 eV/Å, on 6 k-points and with a Gaussian smearing of 0.25 eV. Hops in which atoms pass from site to site in a ring round the cell were left out. Each relaxed hop was traced from end to end, in steps that move no atom by more than about 1 Å, so a short one may have no points but its ends and its top. No frequencies were calculated. Each energy is a single point on 37 k-points, with a search for lower electronic states, extrapolated from a smearing of 0.15 eV. There the program solves a few k-points and interpolates to the rest, and the search's trials take a coarser mesh. The other methods are such single points on r²SCAN+rVV10's deciding structures, on 37 k-points, scaled to their own volume of Cu: rev-vdW-DF2 (480 eV, lengths × 1.0138) and RPBE+D4 (480 eV, lengths × 0.998). Lengths, charges and moments are r²SCAN+rVV10's. A route is a chain of hops that carries Co on without end, at least partly along the named direction, and its migration barrier is its highest point over that defect's lowest form. A guest and its vacancy or extra atom travel together, within about half the cell's width, so routes on which they part are left out. Each activation energy counts from the lowest state in its own cell, so where the interface binds the mover it can have a higher one than the crystal and still carry more. An activation energy adds the cost of forming that defect from the lowest state of Co in the same cell, with the host's atoms taken from or given to the perfect crystal.", "known_errors": "In random cases without a gap, a second search, twice as hard and on another potential, changed the easiest direction's value by 0.03 eV on average (2% of the mean value), and by over 0.1 eV in 4 of 32, and the other direction's by 0.02 eV on average (1% of the mean value), and by over 0.1 eV in 3 of 32. In tests, mostly of metals' grain boundaries, a new search in a cell of about twice the area changed the easiest direction's value by 0.15 eV on average (8% of the mean value), and by over 0.1 eV in 7 of 12, and the other direction's by 0.13 eV on average (6% of the mean value), and by over 0.1 eV in 3 of 11. One ordered boundary or interface at 0 K isn't a real one, which is more disordered and has many routes.", "lab_check": "This sort missed its lab check, of activation energies along wires' interfaces. Differences between liners or caps were off by 0.39 eV, or 128% of their measured size. Real liners and caps are often amorphous, and ours are crystals.", "clean_interface": {"method": "r²SCAN+rVV10", "surface_cells_of_wire_and_partner": [1, 1], "angle_between_their_shortest_lattice_vectors_deg": 0.0, "wire_strain_percent": 0, "partner_principal_strains_percent": [0.7, 0.7], "wire_thickness_A": 15.4, "partner_thickness_A": 6.4, "wire_atoms_in_a_full_layer": 12, "wire_atoms_added_at_the_interface": 0, "wires_outer_layers": [{"atoms": 12, "spacing_from_the_partners_first_layer_A": 3.12}], "pairs_across_the_interface": {"Cu-B": {"shortest_A": 3.44}, "Cu-N": {"shortest_A": 3.13}}, "work_of_separation_J_m2": 0.53, "work_of_parting_one_layer_within_the_wire_J_m2": 3.28, "found_by": "learned potentials' searches over translations and the number of the wire's atoms, with the lowest forms relaxed in r²SCAN+rVV10. The orientation and termination were chosen, and the interface was kept sharp."}, "doubts": ["Some of these results are doubtful; see the notes after them."], "in_the_perfect_crystal": [{"defect": "Co on a site", "searched": {"PET-OMAT": {"starts": 5, "forms": 1}, "r²SCAN+rVV10": {"forms": 1}}, "forms": [{"form": "A", "Co": {"neighbours_A": {"Cu": [2.52, 2.52, 2.52, 2.52, 2.52, 2.52, 2.52, 2.52, 2.52, 2.52, 2.52, 2.52]}, "next_atom_beyond_those_A": 3.56, "Voronoi_volume_A3": 11.3, "from_the_nearest_Cu_site_A": 0.0, "Bader_charge_e": 0.19, "moment_muB": 1.82}, "over_the_lowest_form_eV": {"r²SCAN+rVV10": 0.0}}], "lowest_form_over_the_lowest_state_of_Co_here_eV": {"r²SCAN+rVV10": 0.0, "rev-vdW-DF2": 0.0, "RPBE+D4": 0.0}}, {"defect": "Co in place of Cu, with one Cu vacancy", "searched": {"PET-OMAT": {"starts": 20, "forms": 6, "paths": 9}, "r²SCAN+rVV10": {"forms": 6, "paths": 7, "further_tops_looked_at": 1}}, "forms": [{"form": "A", "Co": {"neighbours_A": {"Cu": [2.52, 2.52, 2.52, 2.52, 2.52, 2.52, 2.52, 2.52, 2.52, 2.53, 2.53, 2.53]}, "next_atom_beyond_those_A": 3.55, "Voronoi_volume_A3": 11.3, "from_the_nearest_Cu_site_A": 0.0, "Bader_charge_e": 0.19, "moment_muB": 1.82}, "emptiest_Cu_site_before_it_was_emptied": {"neighbours_A": {"Cu": [2.52, 2.52, 2.52, 2.52, 2.52, 2.52, 2.52, 2.52, 2.52, 2.52, 2.52, 2.52]}, "next_atom_beyond_those_A": 3.56, "Voronoi_volume_A3": 11.3}, "nearest_atom_to_that_site_now_A": 2.48, "Co_to_that_A": 6.66, "over_the_lowest_form_eV": {"r²SCAN+rVV10": 0.0}}, {"form": "B", "Co": {"neighbours_A": {"Cu": [2.51, 2.51, 2.52, 2.52, 2.52, 2.52, 2.52, 2.52, 2.52, 2.52, 2.52, 2.52]}, "next_atom_beyond_those_A": 3.55, "Voronoi_volume_A3": 11.3, "from_the_nearest_Cu_site_A": 0.0, "Bader_charge_e": 0.19, "moment_muB": 1.82}, "emptiest_Cu_site_before_it_was_emptied": {"neighbours_A": {"Cu": [2.52, 2.52, 2.52, 2.52, 2.52, 2.52, 2.52, 2.52, 2.52, 2.52, 2.52, 2.52]}, "next_atom_beyond_those_A": 3.56, "Voronoi_volume_A3": 11.3}, "nearest_atom_to_that_site_now_A": 2.48, "Co_to_that_A": 5.63, "over_the_lowest_form_eV": {"r²SCAN+rVV10": 0.01}}, {"form": "C", "Co": {"neighbours_A": {"Cu": [2.49, 2.49, 2.49, 2.49, 2.51, 2.51, 2.53, 2.53, 2.53, 2.53, 2.55]}, "next_atom_beyond_those_A": 3.5, "Voronoi_volume_A3": 12.1, "from_the_nearest_Cu_site_A": 0.04, "Bader_charge_e": 0.2, "moment_muB": 1.85}, "emptiest_Cu_site_before_it_was_emptied": {"neighbours_A": {"Cu": [2.52, 2.52, 2.52, 2.52, 2.52, 2.52, 2.52, 2.52, 2.52, 2.52, 2.52, 2.52]}, "next_atom_beyond_those_A": 3.56, "Voronoi_volume_A3": 11.3}, "nearest_atom_to_that_site_now_A": 2.48, "Co_to_that_A": 2.48, "over_the_lowest_form_eV": {"r²SCAN+rVV10": 0.04}}], "lowest_form_over_the_lowest_state_of_Co_here_eV": {"r²SCAN+rVV10": 1.25, "rev-vdW-DF2": 1.11, "RPBE+D4": 1.7}, "main_hops": [{"hop": 1, "between_forms": ["C", "C"], "atoms_that_move_A": [["Co", 2.44]], "Co_at_the_top": {"neighbours_A": {"Cu": [2.34, 2.34, 2.34, 2.34, 2.7, 2.71, 2.71, 2.71]}, "next_atom_beyond_those_A": 3.29, "Voronoi_volume_A3": 14.2, "Bader_charge_e": 0.3, "moment_muB": 1.94}, "top_over_its_two_ends_eV": {"r²SCAN+rVV10": [0.8, 0.8]}, "top_over_the_lowest_form_eV": {"r²SCAN+rVV10": 0.84}}, {"hop": 2, "between_forms": ["one that isn't listed", "C"], "atoms_that_move_A": [["Cu", 2.45]], "Cu_at_the_top": {"neighbours_A": {"Cu": [2.32, 2.32, 2.32, 2.32, 2.7, 2.7, 2.71], "Co": [2.72]}, "next_atom_beyond_those_A": 3.29, "Voronoi_volume_A3": 14.2, "Bader_charge_e": 0.07, "moment_muB": -0.0}, "top_over_the_lowest_form_eV": {"r²SCAN+rVV10": 0.86}}], "lowest_route_in_any_direction": {"hops_in_a_repeat": 5, "repeat_A": 2.52, "highest_hop": 2, "migration_barrier_eV": {"r²SCAN+rVV10": 0.86, "rev-vdW-DF2": 0.99, "RPBE+D4": 1.03}}}, {"defect": "Co as an interstitial, or on a site beside an interstitial Cu atom", "not_calculated": "The learned potential put this defect's forms, and any routes that it found, over 1 eV above another's."}], "at_the_interface": [{"defect": "Co on a site", "searched": {"PET-OMAT": {"starts": 10, "forms": 2}, "r²SCAN+rVV10": {"forms": 2}}, "forms": [{"form": "A", "Co": {"height_A": -3.56, "neighbours_A": {"Cu": [2.49, 2.49, 2.49, 2.52, 2.52, 2.52, 2.52, 2.52, 2.52, 2.53, 2.53, 2.53]}, "next_atom_beyond_those_A": 3.54, "Voronoi_volume_A3": 11.3, "from_the_nearest_Cu_site_A": 0.04, "Bader_charge_e": 0.21, "moment_muB": 1.83}, "over_the_lowest_form_eV": {"r²SCAN+rVV10": 0.0}}], "lowest_form_over_the_lowest_state_of_Co_here_eV": {"r²SCAN+rVV10": 0.0, "rev-vdW-DF2": 0.0, "RPBE+D4": 0.0}}, {"defect": "Co in place of Cu, with one Cu vacancy", "searched": {"PET-OMAT": {"starts": 58, "forms": 26, "paths": 97}, "r²SCAN+rVV10": {"forms": 17, "paths": 12, "further_tops_looked_at": 6}}, "forms": [{"form": "A", "Co": {"height_A": -3.56, "neighbours_A": {"Cu": [2.47, 2.49, 2.5, 2.51, 2.52, 2.52, 2.52, 2.53, 2.53, 2.53, 2.53, 2.53]}, "next_atom_beyond_those_A": 3.52, "Voronoi_volume_A3": 11.3, "from_the_nearest_Cu_site_A": 0.04, "Bader_charge_e": 0.22, "moment_muB": 1.83}, "emptiest_Cu_site_before_it_was_emptied": {"height_A": -1.56, "neighbours_A": {"Cu": [2.5, 2.5, 2.5, 2.52, 2.52, 2.52, 2.52, 2.52, 2.52]}, "next_atom_beyond_those_A": 3.13, "Voronoi_volume_A3": 13.8}, "nearest_atom_to_that_site_now_A": 2.43, "Co_to_that_A": 4.33, "over_the_lowest_form_eV": {"r²SCAN+rVV10": 0.0}}, {"form": "B", "Co": {"height_A": -3.51, "neighbours_A": {"Cu": [2.46, 2.46, 2.48, 2.48, 2.51, 2.51, 2.54, 2.54, 2.55, 2.55, 2.56]}, "next_atom_beyond_those_A": 3.49, "Voronoi_volume_A3": 12.1, "from_the_nearest_Cu_site_A": 0.08, "Bader_charge_e": 0.21, "moment_muB": 1.85}, "emptiest_Cu_site_before_it_was_emptied": {"height_A": -1.56, "neighbours_A": {"Cu": [2.5, 2.5, 2.5, 2.52, 2.52, 2.52, 2.52, 2.52, 2.52]}, "next_atom_beyond_those_A": 3.13, "Voronoi_volume_A3": 13.8}, "nearest_atom_to_that_site_now_A": 2.42, "Co_to_that_A": 2.42, "over_the_lowest_form_eV": {"r²SCAN+rVV10": 0.02}}, {"form": "C", "Co": {"height_A": -3.51, "neighbours_A": {"Cu": [2.46, 2.46, 2.48, 2.48, 2.51, 2.51, 2.54, 2.54, 2.55, 2.55, 2.57]}, "next_atom_beyond_those_A": 3.49, "Voronoi_volume_A3": 12.2, "from_the_nearest_Cu_site_A": 0.09, "Bader_charge_e": 0.21, "moment_muB": 1.85}, "emptiest_Cu_site_before_it_was_emptied": {"height_A": -1.56, "neighbours_A": {"Cu": [2.5, 2.5, 2.5, 2.52, 2.52, 2.52, 2.52, 2.52, 2.52]}, "next_atom_beyond_those_A": 3.13, "Voronoi_volume_A3": 13.8}, "nearest_atom_to_that_site_now_A": 2.41, "Co_to_that_A": 2.41, "over_the_lowest_form_eV": {"r²SCAN+rVV10": 0.02}}, {"form": "D", "Co": {"height_A": -1.56, "neighbours_A": {"Cu": [2.46, 2.48, 2.49, 2.52, 2.53, 2.53, 2.53, 2.55]}, "next_atom_beyond_those_A": 3.05, "Voronoi_volume_A3": 15.2, "from_the_nearest_Cu_site_A": 0.03, "Bader_charge_e": 0.17, "moment_muB": 1.89}, "emptiest_Cu_site_before_it_was_emptied": {"height_A": -1.56, "neighbours_A": {"Cu": [2.5, 2.5, 2.5, 2.52, 2.52, 2.52, 2.52, 2.52, 2.52]}, "next_atom_beyond_those_A": 3.13, "Voronoi_volume_A3": 13.8}, "nearest_atom_to_that_site_now_A": 2.42, "Co_to_that_A": 2.49, "over_the_lowest_form_eV": {"r²SCAN+rVV10": 0.15}}, {"form": "E", "Co": {"height_A": -1.62, "neighbours_A": {"Cu": [2.45, 2.46, 2.47, 2.47, 2.53, 2.53, 2.54, 2.54]}, "next_atom_beyond_those_A": 3.16, "Voronoi_volume_A3": 14.6, "from_the_nearest_Cu_site_A": 0.08, "Bader_charge_e": 0.18, "moment_muB": 1.93}, "emptiest_Cu_site_before_it_was_emptied": {"height_A": -3.59, "neighbours_A": {"Cu": [2.5, 2.5, 2.5, 2.51, 2.51, 2.51, 2.52, 2.52, 2.52, 2.52, 2.52, 2.52]}, "next_atom_beyond_those_A": 3.55, "Voronoi_volume_A3": 11.2}, "nearest_atom_to_that_site_now_A": 2.42, "Co_to_that_A": 2.42, "over_the_lowest_form_eV": {"r²SCAN+rVV10": 0.29}}], "lowest_form_over_the_lowest_state_of_Co_here_eV": {"r²SCAN+rVV10": 0.97, "rev-vdW-DF2": 0.84, "RPBE+D4": 1.19}, "main_hops": [{"hop": 1, "between_forms": ["E", "C"], "atoms_that_move_A": [["Co", 2.34]], "Co_at_the_top": {"height_A": -2.55, "neighbours_A": {"Cu": [2.36, 2.36, 2.36, 2.36, 2.69, 2.69, 2.71, 2.72]}, "next_atom_beyond_those_A": 3.21, "Voronoi_volume_A3": 15.0, "Bader_charge_e": 0.25, "moment_muB": 1.94}, "top_over_its_two_ends_eV": {"r²SCAN+rVV10": [0.39, 0.66]}, "top_over_the_lowest_form_eV": {"r²SCAN+rVV10": 0.68}}, {"hop": 2, "between_forms": ["one that isn't listed", "B"], "atoms_that_move_A": [["Cu", 2.54]], "Cu_at_the_top": {"height_A": -1.54, "neighbours_A": {"Cu": [2.31, 2.32, 2.37, 2.63], "Co": [2.63]}, "next_atom_beyond_those_A": 3.2, "Voronoi_volume_A3": 17.7, "Bader_charge_e": 0.05, "moment_muB": 0.01}, "top_over_the_lowest_form_eV": {"r²SCAN+rVV10": 0.82}}, {"hop": 3, "between_forms": ["one that isn't listed", "C"], "atoms_that_move_A": [["Cu", 2.54]], "Cu_at_the_top": {"height_A": -1.54, "neighbours_A": {"Cu": [2.31, 2.32, 2.37, 2.63], "Co": [2.63]}, "next_atom_beyond_those_A": 3.19, "Voronoi_volume_A3": 17.7, "Bader_charge_e": 0.05, "moment_muB": 0.01}, "top_over_the_lowest_form_eV": {"r²SCAN+rVV10": 0.82}}, {"hop": 4, "between_forms": ["one that isn't listed", "one that isn't listed"], "atoms_that_move_A": [["Cu", 2.4]], "Cu_at_the_top": {"height_A": -2.55, "neighbours_A": {"Cu": [2.34, 2.34, 2.35, 2.67, 2.69, 2.72, 2.74], "Co": [2.35]}, "next_atom_beyond_those_A": 3.24, "Voronoi_volume_A3": 15.0, "Bader_charge_e": 0.01, "moment_muB": 0.03}, "top_over_the_lowest_form_eV": {"r²SCAN+rVV10": 0.82}}, {"hop": 5, "between_forms": ["D", "E"], "atoms_that_move_A": [["Cu", 2.4]], "Cu_at_the_top": {"height_A": -2.55, "neighbours_A": {"Cu": [2.34, 2.34, 2.35, 2.67, 2.69, 2.71, 2.74], "Co": [2.35]}, "next_atom_beyond_those_A": 3.24, "Voronoi_volume_A3": 15.0, "Bader_charge_e": 0.01, "moment_muB": 0.03}, "top_over_its_two_ends_eV": {"r²SCAN+rVV10": [0.68, 0.53]}, "top_over_the_lowest_form_eV": {"r²SCAN+rVV10": 0.82}}], "lowest_route_along_[-101]": {"hops_in_a_repeat": 12, "repeat_A": {"[-101]": 1.26, "[1-21]": 2.18}, "highest_hop": 5, "migration_barrier_eV": {"r²SCAN+rVV10": 0.82, "rev-vdW-DF2": 0.89, "RPBE+D4": 0.92}}, "lowest_route_along_[1-21]": {"hops_in_a_repeat": 12, "repeat_A": {"[-101]": 1.26, "[1-21]": 2.18}, "highest_hop": 5, "migration_barrier_eV": {"r²SCAN+rVV10": 0.82, "rev-vdW-DF2": 0.89, "RPBE+D4": 0.92}}}, {"defect": "Co as an interstitial, or on a site beside an interstitial Cu atom", "searched": {"PET-OMAT": {"starts": 103, "forms": 13, "paths": 219}, "r²SCAN+rVV10": {"forms": 5, "paths": 5, "further_tops_looked_at": 1}}, "forms": [{"form": "A", "Co": {"height_A": 0.09, "neighbours_A": {"N": [2.23, 2.23, 2.23], "B": [2.24, 2.24, 2.25], "Cu": [2.35, 2.35, 2.35]}, "next_atom_beyond_those_A": 3.32, "Voronoi_volume_A3": 12.1, "from_the_nearest_Cu_site_A": 2.2, "Bader_charge_e": 0.4, "moment_muB": 1.75}, "over_the_lowest_form_eV": {"r²SCAN+rVV10": 0.0}}, {"form": "B", "Co": {"height_A": 0.03, "neighbours_A": {"B": [1.97], "N": [2.32, 2.32, 2.33], "Cu": [2.32, 2.33, 2.33]}, "next_atom_beyond_those_A": 3.04, "Voronoi_volume_A3": 13.3, "from_the_nearest_Cu_site_A": 2.15, "Bader_charge_e": 0.4, "moment_muB": 1.83}, "over_the_lowest_form_eV": {"r²SCAN+rVV10": 0.33}}], "lowest_form_over_the_lowest_state_of_Co_here_eV": {"r²SCAN+rVV10": 1.0, "rev-vdW-DF2": 1.1, "RPBE+D4": 1.2}, "main_hops": [{"hop": 1, "between_forms": ["A", "B"], "atoms_that_move_A": [["Co", 1.45]], "Co_at_the_top": {"height_A": 0.04, "neighbours_A": {"B": [2.02], "N": [2.19, 2.2], "Cu": [2.29, 2.29]}, "next_atom_beyond_those_A": 2.56, "Voronoi_volume_A3": 13.2, "Bader_charge_e": 0.37, "moment_muB": 1.78}, "top_over_its_two_ends_eV": {"r²SCAN+rVV10": [0.48, 0.14]}, "top_over_the_lowest_form_eV": {"r²SCAN+rVV10": 0.48}}], "lowest_route_along_[-101]": {"hops_in_a_repeat": 2, "repeat_A": {"[-101]": 1.26, "[1-21]": 2.18}, "highest_hop": 1, "migration_barrier_eV": {"r²SCAN+rVV10": 0.48, "rev-vdW-DF2": 0.45, "RPBE+D4": 0.48}}, "lowest_route_along_[1-21]": {"hops_in_a_repeat": 2, "repeat_A": {"[-101]": 1.26, "[1-21]": 2.18}, "highest_hop": 1, "migration_barrier_eV": {"r²SCAN+rVV10": 0.48, "rev-vdW-DF2": 0.45, "RPBE+D4": 0.48}}}], "result": {"in the perfect crystal": {"carried_in_r²SCAN+rVV10_by": "Co in place of Cu, with one Cu vacancy", "activation_energy_eV": {"r²SCAN+rVV10": 2.11, "rev-vdW-DF2": 2.1, "RPBE+D4": 2.73}}, "along [-101]": {"carried_in_r²SCAN+rVV10_by": "Co as an interstitial, or on a site beside an interstitial Cu atom", "activation_energy_eV": {"r²SCAN+rVV10": 1.48, "rev-vdW-DF2": 1.55, "RPBE+D4": 1.68}}, "along [1-21]": {"carried_in_r²SCAN+rVV10_by": "Co as an interstitial, or on a site beside an interstitial Cu atom", "activation_energy_eV": {"r²SCAN+rVV10": 1.48, "rev-vdW-DF2": 1.55, "RPBE+D4": 1.68}}, "segregation_energy_eV_negative_if_bound": {"r²SCAN+rVV10": 0.01, "rev-vdW-DF2": 0.04, "RPBE+D4": 0.0}, "easiest_top_over_the_lowest_state_in_the_perfect_crystal_eV": {"r²SCAN+rVV10": 1.49, "rev-vdW-DF2": 1.59, "RPBE+D4": 1.67}, "easiest_direction_less_the_perfect_crystal_eV": {"r²SCAN+rVV10": -0.63, "rev-vdW-DF2": -0.56, "RPBE+D4": -1.05}, "agreement": "The methods agree on the sign. In r²SCAN+rVV10, rev-vdW-DF2 and RPBE+D4 the activation energy is lower along the interface. They span 0.49 eV, or 47% of the largest.", "with_the_segregation_energy_counted": {"about": "That difference plus the segregation energy is the change in the activation energy of the flux of Co, while it's dilute and in equilibrium with the perfect crystal. A strongly bound one soon fills its sites, and then gains less.", "easiest_direction_less_the_perfect_crystal_eV": {"r²SCAN+rVV10": -0.62, "rev-vdW-DF2": -0.52, "RPBE+D4": -1.06}, "agreement": "The methods agree on the sign. In r²SCAN+rVV10, rev-vdW-DF2 and RPBE+D4 that flux has a lower activation energy along the interface. They span 0.54 eV, or 51% of the largest."}, "log10_rates": {"about": "The common logarithm of (kT/h) exp(−E/kT), per second, with that activation energy as E. The prefactor is assumed, and entropies and correlation are left out, so it may be off by a few powers of ten.", "at_100_C": {"easiest direction": {"r²SCAN+rVV10": -7.1, "rev-vdW-DF2": -8.0, "RPBE+D4": -9.8, "spread": 2.7}, "perfect crystal": {"r²SCAN+rVV10": -15.6, "rev-vdW-DF2": -15.5, "RPBE+D4": -24.0, "spread": 8.5}}, "at_400_C": {"easiest direction": {"r²SCAN+rVV10": 2.1, "rev-vdW-DF2": 1.5, "RPBE+D4": 0.6, "spread": 1.5}, "perfect crystal": {"r²SCAN+rVV10": -2.7, "rev-vdW-DF2": -2.6, "RPBE+D4": -7.3, "spread": 4.7}}}}, "structures": {"of": "Co as an interstitial, or on a site beside an interstitial Cu atom, at the interface, relaxed in r²SCAN+rVV10", "cell_A": [[7.5523, 4.3603, 0.0], [-7.5523, 4.3603, 0.0], [-1.2587, 0.7267, 21.7757]], "interface_at_z_A": 10.89, "symbols": "B N B N B N B N B N B N B N B N B N B N B N B N Cu Cu Cu Cu Cu Cu Cu Cu Cu Cu Cu Cu B N B N B N B N B N B N B N B N B N B N B N B N Cu Cu Cu Cu Cu Cu Cu Cu Cu Cu Cu Cu Cu Cu Cu Cu Cu Cu Cu Cu Cu Cu Cu Cu Cu Cu Cu Cu Cu Cu Cu Cu Cu Cu Cu Cu Cu Cu Cu Cu Cu Cu Cu Cu Cu Cu Cu Cu Cu Cu Cu Cu Cu Cu Cu Cu Cu Cu Cu Cu Cu Cu Cu Cu Cu Cu Cu Cu Cu Cu Cu Cu Co", "lowest_form_A": [[-5.01, 4.34, 15.72], [-2.49, 2.89, 15.72], [-6.27, 6.52, 15.72], [-3.75, 5.07, 15.72], [-1.23, 2.16, 15.72], [1.28, 0.71, 15.72], [-2.49, 4.34, 15.72], [0.03, 2.89, 15.72], [-3.75, 6.52, 15.72], [-1.23, 5.07, 15.72], [0.03, 4.34, 15.72], [2.54, 2.89, 15.72], [-1.23, 6.52, 15.72], [1.28, 5.07, 15.72], [-2.49, 8.7, 15.72], [0.03, 7.25, 15.72], [2.54, 4.34, 15.72], [5.06, 2.89, 15.72], [1.28, 6.52, 15.72], [3.8, 5.07, 15.72], [0.03, 8.7, 15.72], [2.54, 7.25, 15.72], [3.8, 6.52, 15.72], [6.32, 5.07, 15.72], [-2.49, 2.89, 18.84], [-3.75, 5.07, 18.84], [1.28, 0.71, 18.84], [0.03, 2.89, 18.84], [-1.23, 5.07, 18.84], [2.54, 2.89, 18.84], [1.28, 5.07, 18.84], [0.03, 7.25, 18.84], [5.06, 2.89, 18.84], [3.8, 5.07, 18.84], [2.54, 7.25, 18.84], [6.32, 5.07, 18.84], [-2.49, 2.92, 12.67], [-5.0, 4.35, 12.55], [-3.75, 5.08, 12.55], [-6.27, 6.53, 12.55], [1.29, 0.71, 12.55], [-1.23, 2.17, 12.67], [0.04, 2.9, 12.57], [-2.49, 4.36, 12.61], [-1.23, 5.08, 12.55], [-3.75, 6.53, 12.55], [2.54, 2.89, 12.55], [0.02, 4.35, 12.55], [1.28, 5.07, 12.55], [-1.23, 6.53, 12.55], [0.03, 7.25, 12.55], [-2.49, 8.71, 12.67], [5.06, 2.89, 12.57], [2.53, 4.34, 12.61], [3.78, 5.06, 12.67], [1.29, 6.53, 12.55], [2.54, 7.26, 12.57], [0.04, 8.7, 12.61], [6.34, 5.06, 12.67], [3.8, 6.53, 12.67], [-5.01, 4.34, 20.86], [-2.5, 2.89, 1.11], [-5.02, 4.35, 3.16], [-3.76, 3.62, 5.19], [-2.5, 2.9, 7.19], [-5.04, 4.36, 9.3], [-6.27, 6.52, 20.86], [-3.76, 5.07, 1.12], [-6.26, 6.53, 3.16], [-5.01, 5.8, 5.23], [-3.76, 5.06, 7.27], [-6.26, 6.55, 9.3], [-1.23, 2.16, 20.86], [1.28, 0.72, 1.12], [-1.23, 2.17, 3.15], [0.03, 1.45, 5.19], [1.26, 0.73, 7.27], [-1.2, 2.19, 9.17], [-2.49, 4.34, 20.86], [0.02, 2.9, 1.12], [-2.5, 4.34, 3.16], [-1.23, 3.62, 5.19], [0.04, 2.91, 7.22], [-2.5, 4.32, 9.31], [-3.75, 6.52, 20.86], [-1.24, 5.07, 1.12], [-3.76, 6.52, 3.16], [-2.49, 5.78, 5.21], [-1.24, 5.06, 7.27], [-3.75, 6.51, 9.3], [0.03, 4.34, 20.86], [2.54, 2.89, 1.12], [0.03, 4.35, 3.16], [1.3, 3.63, 5.21], [2.55, 2.9, 7.27], [0.04, 4.36, 9.3], [-1.23, 6.52, 20.86], [1.28, 5.08, 1.12], [-1.24, 6.52, 3.16], [0.02, 5.8, 5.23], [1.29, 5.09, 7.27], [-1.25, 6.51, 9.3], [-2.49, 8.7, 20.86], [0.02, 7.25, 1.12], [-2.5, 8.7, 3.15], [-1.24, 7.97, 5.19], [0.0, 7.26, 7.27], [-2.5, 8.66, 9.18], [2.54, 4.34, 20.86], [5.06, 2.89, 1.12], [2.54, 4.35, 3.16], [3.8, 3.61, 5.19], [5.05, 2.87, 7.22], [2.56, 4.37, 9.31], [1.28, 6.52, 20.86], [3.8, 5.07, 1.11], [1.27, 6.53, 3.16], [2.53, 5.81, 5.19], [3.79, 5.07, 7.19], [1.26, 6.55, 9.3], [0.02, 8.7, 20.86], [2.54, 7.26, 1.12], [0.02, 8.71, 3.16], [1.27, 7.99, 5.21], [2.51, 7.27, 7.22], [-0.01, 8.73, 9.31], [3.8, 6.52, 20.85], [6.31, 5.07, 1.11], [3.8, 6.53, 3.15], [5.06, 5.8, 5.17], [6.32, 5.07, 7.19], [3.75, 6.56, 9.18], [5.06, 5.8, 10.98]], "top_of_the_easiest_route_A": [[-5.01, 4.34, 15.72], [-2.49, 2.89, 15.72], [-6.27, 6.52, 15.72], [-3.75, 5.07, 15.72], [-1.23, 2.16, 15.72], [1.28, 0.71, 15.72], [-2.49, 4.34, 15.72], [0.03, 2.89, 15.72], [-3.75, 6.52, 15.72], [-1.23, 5.07, 15.72], [0.03, 4.34, 15.72], [2.54, 2.89, 15.72], [-1.23, 6.52, 15.72], [1.28, 5.07, 15.72], [-2.49, 8.7, 15.72], [0.03, 7.25, 15.72], [2.54, 4.34, 15.72], [5.06, 2.89, 15.72], [1.28, 6.52, 15.72], [3.8, 5.07, 15.72], [0.03, 8.7, 15.72], [2.54, 7.25, 15.72], [3.8, 6.52, 15.72], [6.32, 5.07, 15.72], [-2.49, 2.89, 18.84], [-3.75, 5.07, 18.84], [1.28, 0.71, 18.84], [0.03, 2.89, 18.84], [-1.23, 5.07, 18.84], [2.54, 2.89, 18.84], [1.28, 5.07, 18.84], [0.03, 7.25, 18.84], [5.06, 2.89, 18.84], [3.8, 5.07, 18.84], [2.54, 7.25, 18.84], [6.32, 5.07, 18.84], [-2.49, 2.92, 12.83], [-5.01, 4.34, 12.6], [-3.76, 5.08, 12.62], [-6.27, 6.52, 12.56], [1.28, 0.71, 12.56], [-1.23, 2.16, 12.72], [0.04, 2.9, 12.61], [-2.49, 4.36, 12.74], [-1.23, 5.08, 12.62], [-3.75, 6.52, 12.57], [2.54, 2.89, 12.54], [0.02, 4.34, 12.6], [1.28, 5.07, 12.56], [-1.23, 6.52, 12.57], [0.03, 7.25, 12.54], [-2.49, 8.7, 12.66], [5.06, 2.88, 12.58], [2.54, 4.34, 12.57], [3.8, 5.06, 12.65], [1.29, 6.52, 12.56], [2.53, 7.26, 12.61], [0.03, 8.7, 12.57], [6.32, 5.06, 12.65], [3.8, 6.52, 12.72], [-5.01, 4.33, 20.85], [-2.5, 2.88, 1.11], [-5.02, 4.32, 3.15], [-3.76, 3.59, 5.18], [-2.5, 2.84, 7.16], [-5.03, 4.28, 9.29], [-6.27, 6.51, 20.85], [-3.76, 5.05, 1.11], [-6.27, 6.5, 3.16], [-5.02, 5.76, 5.22], [-3.76, 5.01, 7.26], [-6.24, 6.47, 9.28], [-1.23, 2.15, 20.85], [1.28, 0.69, 1.11], [-1.24, 2.14, 3.14], [0.02, 1.4, 5.18], [1.26, 0.67, 7.26], [-1.13, 2.1, 9.09], [-2.49, 4.33, 20.85], [0.02, 2.87, 1.11], [-2.5, 4.32, 3.15], [-1.23, 3.59, 5.18], [0.06, 2.87, 7.18], [-2.5, 4.22, 9.29], [-3.75, 6.51, 20.85], [-1.24, 5.05, 1.11], [-3.76, 6.49, 3.16], [-2.5, 5.75, 5.22], [-1.24, 5.01, 7.26], [-3.74, 6.46, 9.3], [0.03, 4.33, 20.85], [2.54, 2.87, 1.11], [0.03, 4.32, 3.15], [1.3, 3.59, 5.19], [2.55, 2.84, 7.25], [0.02, 4.29, 9.29], [-1.23, 6.51, 20.85], [1.28, 5.05, 1.11], [-1.24, 6.49, 3.16], [0.03, 5.76, 5.22], [1.29, 5.03, 7.26], [-1.26, 6.46, 9.3], [-2.49, 8.69, 20.85], [0.02, 7.23, 1.11], [-2.5, 8.67, 3.14], [-1.24, 7.92, 5.19], [0.0, 7.2, 7.25], [-2.5, 8.71, 9.29], [2.54, 4.33, 20.85], [5.06, 2.87, 1.11], [2.55, 4.32, 3.15], [3.81, 3.56, 5.19], [5.05, 2.84, 7.27], [2.54, 4.28, 9.29], [1.28, 6.51, 20.85], [3.8, 5.05, 1.11], [1.27, 6.5, 3.16], [2.54, 5.76, 5.18], [3.8, 5.0, 7.18], [1.24, 6.47, 9.28], [0.02, 8.7, 20.85], [2.54, 7.24, 1.11], [0.01, 8.68, 3.15], [1.26, 7.95, 5.19], [2.5, 7.23, 7.18], [0.01, 8.64, 9.28], [3.8, 6.52, 20.85], [6.31, 5.05, 1.11], [3.8, 6.5, 3.14], [5.06, 5.76, 5.16], [6.31, 5.0, 7.18], [3.68, 6.46, 9.09], [5.05, 6.61, 10.92]]}, "notes_on_the_results": {"doubts": ["For Co as an interstitial, or on a site beside an interstitial Cu atom, at the interface: in RPBE+D4, the program warns that its dispersion energy at its highest point along [-101] may not compare with other structures'.", "For Co as an interstitial, or on a site beside an interstitial Cu atom, at the interface: in RPBE+D4, the program warns that its dispersion energy at its highest point along [1-21] may not compare with other structures'."]}, "run_times": ["r²SCAN+rVV10 stresses of the perfect crystal, for its lattice, in the DFT code (1 atoms): 5 s on 16 vCPUs (AMD EPYC).", "search for forms and paths on the learned potential PET-OMAT, 26 runs (107 to 133 atoms): 2 to 1,314 s each on 8 vCPUs (AMD EPYC, Intel Xeon).", "search for forms and paths on the learned potential PET-OMAT, 2 runs (131 to 133 atoms): 344 to 1,025 s each on 16 vCPUs (AMD EPYC).", "force constants on the learned potential PET-OMAT, from which DFT's optimiser starts, 34 runs (131 to 133 atoms): 20 to 65 s each on 8 vCPUs (AMD EPYC, Intel Xeon).", "r²SCAN+rVV10 relaxations of forms, paths and saddles in the DFT code, 37 runs (131 to 133 atoms): 15 to 83 s each on one H100.", "r²SCAN+rVV10 single point, with a search for lower electronic states, in the DFT code, 2 runs (108 to 132 atoms): 1,254 to 1,373 s each on 16 vCPUs (AMD EPYC 9755, Intel Xeon).", "rev-vdW-DF2 stresses of the perfect crystal, for its lattice, in the DFT code (1 atoms): 6 s on 16 vCPUs (AMD EPYC).", "rev-vdW-DF2 single point, with a search for lower electronic states, in the DFT code, 5 runs (107 to 132 atoms): 496 to 723 s each on 16 vCPUs (AMD EPYC, Intel Xeon, Intel Xeon 6975P-C).", "RPBE+D4 stresses of the perfect crystal, for its lattice, in the DFT code (1 atoms): 6 s on 16 vCPUs (AMD EPYC).", "RPBE+D4 single point, with a search for lower electronic states, in the DFT code, 5 runs (107 to 132 atoms): 456 to 847 s each on 16 vCPUs (AMD EPYC, AMD EPYC 9755).", "r²SCAN+rVV10 relaxations of forms, paths and saddles in the DFT code, 3 runs (131 to 133 atoms): 2,809 to 6,397 s each on 16 vCPUs (AMD EPYC 9755, Intel Xeon 6975P-C).", "r²SCAN+rVV10 single point, with a search for lower electronic states, in the DFT code, 18 runs (107 to 133 atoms): 31 to 75 s each on one H100.", "rev-vdW-DF2 single point, with a search for lower electronic states, in the DFT code, 7 runs (108 to 133 atoms): 27 to 44 s each on one H100.", "RPBE+D4 single point, with a search for lower electronic states, in the DFT code, 7 runs (108 to 133 atoms): 26 to 48 s each on one H100.", "r²SCAN+rVV10 single point, with a search for lower electronic states, in the DFT code, 2 runs (108 to 132 atoms): 32 to 35 s each on one H200.", "rev-vdW-DF2 single point, with a search for lower electronic states, in the DFT code, 2 runs (108 to 132 atoms): 24 s each on one H200.", "RPBE+D4 single point, with a search for lower electronic states, in the DFT code, 2 runs (108 to 132 atoms): 24 to 27 s each on one H200.", "r²SCAN+rVV10 relaxations of forms, paths and saddles in the DFT code, 19 runs (107 to 108 atoms): 245 to 2,351 s each on 8 vCPUs (AMD EPYC, Intel Xeon)."]}